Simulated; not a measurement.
{"property": "local vibrational modes of a defect", "host": "α-quartz SiO₂", "formula": "SiO2", "defect": "an interstitial F", "symbol": "F_i", "charge": "-1", "space_group_of_the_host": "P3_221", "series": ["Local modes of an interstitial atom in α-quartz SiO₂", "Local modes of F_i in α-quartz SiO₂, by charge", "Local modes of F_i(-1) across hosts"], "method": "Every value is calculated by DFT, and not measured, in the plane-wave PAW program VASP 6.6.1, and is in the meta-GGA r²SCAN unless it's under another method's name. The cell has 72 sites, on the lattice of r²SCAN in our DFT code, with one mean-value k-point, a cutoff of 500 eV and the PAW files F_GW_new, O_GW_new and Si. Its charge has a uniform background, and its forces no correction for that. Each run began with a rough one in PBEsol, from neutral atoms, whose mismatch in charge can set off a BRMIX warning there. The form and spin that it starts from were the lowest at this charge in HSE06, in a search of many sites, shapes and spins in our DFT code, on an earlier build, in which this charge is stable for some Fermi levels. That leaves out states whose carrier spreads into the host's bands. Such a search misses a lower form in about 4% of cases. r²SCAN relaxed that start, and moved the light atom (F#1) by ±0.02 Å along three axes. The other force constants began as the perfect supercell's in r²SCAN, with guessed springs for new bonds. Those that a local mode needs were then calculated, by further moves along it, until at least 95% of it lay along calculated moves. That analysis is by our own code. To compare methods, the screened hybrid HSE06 and the GGAs PBEsol and RPBE were each set to relax the defect in that cell, and to move one light atom there along its stiffest axis. All keep that one lattice. Each method's own would change its values. There is no dispersion term, spin–orbit coupling, temperature or zero-point expansion of the lattice.", "lab_check": "For modes of heavier atoms, r²SCAN passed a check against 45 measured lines in semiconductors, with none in an oxide. It found no mode for one. Its harmonic values of the rest were 2.0% off on average and 9% at worst, and its changes between defects in one host were 8% off, with the right sign in 269 of the 270 that were over 3%. HSE06 was about 2% off, and PBEsol and RPBE 3 to 4% too low. Over both H and heavier atoms, 45 isotope shifts were 4.6% off. Most of the measured lines were read in abstracts, reviews and tables, and no mode in a gap of the host's bands was among them.", "known_error": "In 95 defects in oxides, nitrides and other crystals with wide gaps, a cell of about twice this size changed local modes by 0.5% on average and 2.6% at most, but for one that relaxed otherwise. A 2×2×2 k-mesh changed those of about 120 defects by 0.2% on average and 3% at most. Harder PAW files at 950 eV changed 115 defects' modes by 0.5% on average and 7% at most. Moving every atom changed three defects' by at most 0.2%. A mode near a band's edge can count as local in one cell and not in another, and one can be missed if it's weakly localised, above all in a gap, or if it lies mostly on a displaced neighbour. Under 1,000 cm⁻¹ HSE06's values, which come from its forces, are now and then rough. ", "definitions": "A local mode here lies outside the perfect crystal's phonon bands (over 1% above their top, or in a gap and 2.5% clear of them), and has at least 30% of its kinetic energy on the light atoms and their neighbours. The defect's other atoms may have modes of their own, which are given apart, and only where they were calculated and lie over 2% above the bands. The point group is that of the atoms within about 3 Å of the defect, to 0.05 Å. Modes that it makes degenerate are given as one, at their mean, since the cell's shape and its k-points can split them, and can lower the point group too. Wavenumbers are harmonic unless they're called anharmonic, and are for each element's commonest isotope. Whether a mode shows in infrared absorption or Raman scattering isn't calculated. A light atom's force constants and own wavenumbers are with every other atom held, along its three principal axes, and aren't lines of a spectrum. Its quartiles are those of the wavenumbers among which its kinetic energy along that axis is shared once all atoms move. Inside the host's bands these are rough, since they rest mostly on the perfect crystal's force constants, and are no sharp lines. A small v is a vacancy.", "structure_in_r²SCAN": {"shape": "One F lies between the sites, with 1 Si at 1.71 Å.", "point_group": "C1", "atoms_Å": {"F#1": "0.000 0.000 0.000", "Si#2": "-0.190 1.574 -0.650"}, "largest_force_left_eV/Å": 0.004}, "electrons_in_r²SCAN": {"net_spin_μB": 0, "least_gap_within_one_spin_at_the_k_point_eV": 6.16, "energies_of_other_net_spins_above_it_unrelaxed_eV": {"2 μB": 6.66}}, "top_of_the_host's_phonon_bands_in_r²SCAN": "1226 cm⁻¹, from the force constants of a perfect cell of 144 sites. Those lack the long-range field of the longest longitudinal optical waves, which may lie higher, or in a gap. Without that field a gap among the optical bands can also close, and a mode in it then isn't listed.", "local_modes": "In r²SCAN none was found about F#1, whose motion is shared among the host's own modes, or only weakly localised.", "light_atoms_in_r²SCAN": [{"atom": "F#1", "neighbours_Å": {"Si#2": 1.714}, "principal_axes": [{"axis": "0.14 -0.91 0.38", "force_constant_eV/Å²": 20.0, "own_wavenumber_cm⁻¹": 535, "quartiles_cm⁻¹": [460, 570, 570]}, {"axis": "-0.46 0.28 0.84", "force_constant_eV/Å²": 8.72, "own_wavenumber_cm⁻¹": 353, "quartiles_cm⁻¹": [190, 300, 450]}, {"axis": "0.88 0.29 0.38", "force_constant_eV/Å²": 5.74, "own_wavenumber_cm⁻¹": 287, "quartiles_cm⁻¹": [150, 190, 340]}]}], "own_wavenumber_of_F#1_along_its_stiffest_axis": {"by_method_cm⁻¹": {"r²SCAN": 535, "HSE06": 543, "PBEsol": 525, "RPBE": 521}, "methods'_range_as_%_of_their_mean": 4.0}, "bonds_by_method_Å": {"F#1–Si#2": {"r²SCAN": 1.714, "HSE06": 1.705, "PBEsol": 1.716, "RPBE": 1.725}}, "host_crystal": {"primitive_cell_Å": ["4.9192 0.0000 0.0000", "-2.4596 4.2602 0.0000", "0.0000 0.0000 5.4160"], "supercell_matrices": {"72 sites": [[-1, -2, -1], [1, 2, -1], [2, 0, -1]]}}, "run_times": ["r²SCAN relaxation, force constants and local modes, in VASP, in the small cell (73 atoms): 1,048 s on 16 vCPUs (AMD EPYC).", "HSE06 relaxation and displacements, in VASP, in the small cell (73 atoms): 1,510 s on 16 vCPUs (Intel Xeon).", "PBEsol relaxation and displacements, in VASP, in the small cell (73 atoms): 402 s on 16 vCPUs (AMD EPYC).", "RPBE relaxation and displacements, in VASP, in the small cell (73 atoms): 434 s on 16 vCPUs (AMD EPYC).", "r²SCAN single point at another spin, in VASP, in the small cell (73 atoms): 106 s on 16 vCPUs (AMD EPYC)."]}